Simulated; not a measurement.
{"film": "amorphous In–Ga oxide (In:Ga = 2:1)", "defect": "one F in place of an O", "series": "F atoms in place of O in amorphous In–Ga oxide (In:Ga = 2:1), from site to site", "method": "Plane-wave PAW DFT in our DFT code, at the one k-point (¼, ¼, ¼) and at the film's own fixed lattice. r²SCAN found the structures, with the middle of a smooth cutoff at 330 eV in the searches and then at 540 eV. HSE06, DD-PBE0 and HISS are single points at those structures, at 510 eV. DD-PBE0 has 1/ε∞ = 0.259 of exact exchange, by the film's calculated ε∞, and HISS is a double range-separated hybrid. An even number of electrons was relaxed without spin, and then tested for a lower magnetic state in r²SCAN, but not in the hybrids. \"HSE06, relaxed\" is no single point, but has each structure converged again in HSE06. At each charge DFT relaxed starting structures about the site. Where a first round of those gave a form of the wanted sort, with an even number of electrons, a learned potential proposed more. The lowest form of that sort was taken, which needn't be the lowest in the cell. Where hops were searched, it then settled, step by step, into any lower minimum that it reaches with its charge kept, either over less than 0.2 eV or, if that minimum is no hop away, by a way no higher than its lowest hop. The film wasn't annealed about it. At +1 it's the ion F⁻ at the chosen O's site, or within 2.5 Å of it. At −1, r²SCAN searched for a form that traps two further electrons on metals, of which one lies within 4.2 Å of that site or of the ion. Where there is none, or the level (+1/−1) lies over the conduction edge, it's a shallow donor as far as this search shows, and any such trap is at most metastable. Its starts had the ion at or beside its site, so that form and level are for an ion that has had no time to diffuse away. Parting into a neutral vacancy and a distant ion is often lower, and is estimated apart, where both were calculated. That adds the vacancy's formation energy to that of the added ion that is its cell's lowest in r²SCAN, with no interaction or barrier. Charge 0 wasn't searched, since all three traps of one electron that we tested gave it to the band in a larger cell. A hop moves the defect by over 1.5 Å, or changes which anions are bonded to each other. It keeps its charge all the way, and in r²SCAN has a barrier back of at least 0.15 eV. Ways on which the charge leaves for a band weren't aimed at, and don't count. A move of under 2.5 Å counts only if the ion both loses a metal and gains one. Changing places with an O was hardly searched. A hop may only cross the void that it's in, and leaving that can take several times as much, so the lowest doesn't show how mobile it is. Its hops were aimed at places between the film's atoms. Most leave its own site vacant, though an O may move in. Those by way of a second vacancy, which may be far lower, weren't searched. A hop's barrier is r²SCAN's highest saddle over the start, with no zero-point energy or correction for images. Where it has several, those within 0.1 eV of that one were tested too, and some lower ones, as where its prefactor is large. Its rate adds the waiting time over any of them that lengthens the wait by a quarter or more in some method. An untested one may still be the slowest. A rate is along that one way, and counts no time in any minimum but the start. A hop's end may fall further. A single hop may be undone, so these aren't the activation energies of diffusion. Climbing-image nudged elastic bands (NEBs) ran towards the likeliest neighbouring minima. A saddle was sought at each hump, and any that converged was relaxed down both sides, until saddles, or NEBs with no hump, joined the two ends, or a few rounds had run. The lowest hops found are given, with each sort of end in turn. Rates are from harmonic transition-state theory with quantum modes and no thermal expansion, times Skodje and Truhlar's tunnelling factor for a parabolic barrier. A prefactor is one saddle's rate divided by exp(−barrier/kT), so it includes the zero-point energy, which the barrier leaves out. Every method's rate has r²SCAN's prefactor, in which any other mode within 15 cm⁻¹ of zero counts as 15. The modes are the whole cell's, at the lower cutoff. Structures and charges are r²SCAN's. A way that was still unjoined after a few rounds of NEBs was dropped, unless those put it under every joined hop, in which case more were run. In, Ga and Zn count as bonded to O, F or N within 2.65, 2.35 and 2.5 Å, and to Cl within 0.35 more. Two anions are bonded within 2.1 Å, or 2.3 with Cl. A metal's count of O leaves out an added O₂. Its bond to O is broken or made if it passes that length by 0.15 Å on both sides.", "film's_making": "The film is modelled by 8 cubic, periodic and stoichiometric cells of 180 atoms, with no surface and no hydrogen of their own. A learned potential cooled each from a melt, at 10 K/ps from 1,900 to 700 K, at no pressure. r²SCAN relaxed the cells to zero pressure, though a cube keeps a shear stress of about 1 GPa, and aged them: it put a vacancy (neutral, and +2) or a proton at each O, or a hydride beside each metal atom, relaxed, undid that and relaxed again, and kept any form that was over 0.04 eV lower with no O–O or metal–metal bond. A wider search can still find lower ones. A sputtered or ALD film isn't made so, and its structure may differ.", "known_errors": "At 14 sites of seven such defects in two compositions, r²SCAN's search was repeated with about twice the starts and paths. Two, of F and Cl in an O's place, found lower starts and hadn't ended. Of the others' 14 lowest barriers, eight stayed within 0.05 eV, and six fell, by 3 to 23%, so a lower hop is often missed. Converged again in cells four times as large, in r²SCAN at the lower cutoff, 13 barriers moved by 0.06 eV (root mean square; 4% of their mean), and one of them by about 20%. Another, which moves 26 atoms, didn't converge there. At the same structures, 94 r²SCAN barriers, none of them O₂'s, differed in VASP by 0.05 eV (root mean square; 4% of their mean), and the oxide ion's by 9%. Against the RPA at the same structures, 131 barriers of F, Cl, N₂ and the oxide ion differed by 8% in r²SCAN, 4% in HSE06, 5% in DD-PBE0 and 14% in HISS (root mean squares, over their mean of 1.3 eV). These defects' prefactors weren't tested, and nor was the harmonic approximation.", "lab_check": "We know of no measured barrier or rate that is surely this defect's, so these values are unchecked.", "cell": {"atoms": "In48 Ga24 O108", "side_Å": 13.19, "film's_density_g/cm³": 6.44}, "site": "cell 4, site 80 (In2Ga), an O that was chosen at random, apart from its cell's others", "charges": [{"charge": "+1", "start": {"it_is": "a fluoride ion", "its_anions": [{"atom": "F", "its_metals_(and_how_many_O_each_has)": "Ga at 1.97 Å (3 O), In at 2.20 Å (5 O), In at 2.29 Å (5 O)", "Bader_charge_e": -0.79}]}, "search": "18 relaxations at neighbouring places, 14 NEBs and 12 saddles, some of which may be the same", "hops": [{"hop": "F moves to another place", "its_move_Å": 3.06, "its_metals": {"kept": "none", "lost": "In2Ga", "gained": "In2"}, "from_its_site_at_the_start_and_the_end_Å": [0.1, 3.1], "an_O_ends_within_1_Å_of_where_it_was": false, "saddles_on_the_way": 2, "at_the_highest": "a rearrangement on the way", "film's_change": {"furthest_move": "F by 3.06 Å", "move_over_0.5_Å": "1 F, 2 O, 1 Ga and 1 In", "bonds_broken": "2 In–O and 2 Ga–O", "bonds_made": "2 In–O and 1 Ga–O"}, "saddle": {"its_unstable_mode_moves_most": "Ga", "its_anions": [{"atom": "F", "its_metals_(and_how_many_O_each_has)": "In at 2.12 Å (4 O), In at 2.25 Å (6 O)", "Bader_charge_e": -0.79}], "moving_O's_metals": "In at 2.14 Å (6 O), In at 2.19 Å (6 O), Ga at 2.20 Å (5 O)", "atoms_within_3.5_Å_of_the_moving_O_xyz": "O 0.00 0.00 0.00; In -1.17 1.04 -1.46; In -1.34 -0.96 1.44; Ga 1.59 -0.52 -1.43; Ga 1.64 1.70 0.09; O 2.67 0.23 -0.06; O 0.52 2.43 -1.15; O 0.34 -0.02 -2.78; O 1.79 -2.33 -1.24; O 1.63 -2.17 1.85; O -3.09 -1.09 0.22; O -1.29 -3.02 0.58; O -2.02 0.63 2.61; O -2.88 1.77 -0.38; O 1.56 0.69 2.96; In 0.78 -3.35 0.34", "imaginary_wavenumber_cm⁻¹": 124}, "end": {"it_is": "a fluoride ion", "its_anions": [{"atom": "F", "its_metals_(and_how_many_O_each_has)": "In at 2.11 Å (4 O), In at 2.29 Å (6 O)", "Bader_charge_e": -0.79}]}, "end_over_the_start_eV": {"r²SCAN": 2.14, "HSE06": 2.07, "DD-PBE0": 2.07, "HISS": 2.01, "HSE06, relaxed": 2.08}, "barrier_eV": {"r²SCAN": 2.48, "HSE06": 2.43, "DD-PBE0": 2.43, "HISS": 2.4, "HSE06, relaxed": 2.44}, "barrier's_range_across_methods": {"eV": 0.07, "percent_of_their_mean": 3}, "zero-point_change_eV": 0.02, "other_saddles_that_slow_it": [{"over_r²SCAN's_highest_eV": {"r²SCAN": -0.25, "HSE06": -0.17, "DD-PBE0": -0.16, "HISS": -0.03}, "imaginary_wavenumber_cm⁻¹": 82, "zero-point_change_eV": -0.02, "prefactor_THz": {"100 °C": 100.0, "250 °C": 100.0, "400 °C": 110.0}}], "rates": {"100 °C": {"prefactor_THz": 76.0, "log10_of_the_rate_per_second": {"r²SCAN": -19.6, "HSE06": -18.9, "DD-PBE0": -18.9, "HISS": -18.7, "HSE06, relaxed": -19.0}, "range_in_decades": 0.8}, "250 °C": {"prefactor_THz": 96.0, "log10_of_the_rate_per_second": {"r²SCAN": -9.9, "HSE06": -9.4, "DD-PBE0": -9.4, "HISS": -9.4, "HSE06, relaxed": -9.5}, "range_in_decades": 0.5}, "400 °C": {"prefactor_THz": 110.0, "log10_of_the_rate_per_second": {"r²SCAN": -4.5, "HSE06": -4.2, "DD-PBE0": -4.2, "HISS": -4.2, "HSE06, relaxed": -4.2}, "range_in_decades": 0.4}}, "notes": ["Its rates count the other saddle given too, while the barrier and the prefactor beside them are those of r²SCAN's highest alone. A height over it is from single points at both saddles, as the search left them, with spin tested only at a narrow gap. Relaxed HSE06 takes HSE06's."]}], "barriers_of_the_other_hops_that_were_found,_in_r²SCAN_at_the_lower_cutoff_eV": [2.69, 3.51, 3.57], "notes": ["r²SCAN's search also met a minimum 0.28 eV under the start, with the defect 2.9 Å away and 3 of the atoms moved by over 0.5 Å."]}], "note_on_the_runs": "A run of rough relaxations has up to four, with the time of all and the steps of the longest.", "run_times": ["rough r²SCAN relaxations of a search, in our DFT code, 5 runs (180 atoms): 546 to 1,377 s each on 4 vCPUs (AMD EPYC, Intel Xeon).", "rough r²SCAN bands, with their saddles and descents, in our DFT code, 14 runs (180 atoms): 460 to 4,598 s each on 4 vCPUs (AMD EPYC, Intel Xeon).", "r²SCAN saddle search and single point, in our DFT code (180 atoms): 696 s on 8 vCPUs (Intel Xeon).", "single points in HSE06, DD-PBE0, HISS, with the search for lower states, in our DFT code, 2 runs (180 atoms): 40 to 45 s each on one H100.", "HSE06 saddle search and single point, in our DFT code (180 atoms): 32 s on one H100.", "r²SCAN relaxation and single point, in our DFT code (180 atoms): 262 s on 8 vCPUs (Intel Xeon).", "HSE06 relaxation and single point, in our DFT code (180 atoms): 22 s on one H100.", "the whole cell's rough r²SCAN force constants, by finite differences, in our DFT code, 3 runs (180 atoms): 231 to 247 s each on one H100.", "single points in r²SCAN, HSE06, DD-PBE0, HISS, with the search for lower states, in our DFT code, 2 runs (180 atoms): 47 to 73 s each on one H100."]}